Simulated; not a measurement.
{"formula": "Ta4Pt3S16", "space_group": "C2/m", "property": "Bader charges", "method": {"name": "r²SCAN+rVV10, with Bader's analysis of the density", "program": "our DFT code", "known_error": "In our tests on over 100 crystals, our DFT code's and VASP's mean charges of an element differed by 0.01 e in the median, and by about 0.3 e at most, in perchlorates, where our DFT code's match a calculation with all the electrons."}, "notes": ["Sites are numbered by element in the order of the structure's list, and are given only where an element's atoms differ by 0.05 e or more.", "A Bader charge is not an oxidation state: in a salt it's usually smaller, and in an alloy it also counts how the atoms share the space.", "Our own script averages the atoms' charges, and gives any maximum of the density on a bond between two like atoms of a non-metal or metalloid to those atoms.", "Electrons between the atoms, as in an electride, count as an atom's unless the density has a maximum there.", "The values leave out spin–orbit coupling."], "caution": "The crystal's structure or ground state is in some doubt; see the notes after the results.", "values": {"mean_charges_e": {"Pt": 0.4, "Ta": 2.13, "S": -0.61}, "charges_of_unlike_sites_e": {"Pt1": 0.51, "Pt2": 0.34, "S1": -0.69, "S2": -0.71, "S3": -0.67, "S4": -0.61, "S5": -0.51, "S6": -0.94, "S7": -0.29, "S8": -0.42}, "mean_basin_volumes_Å3": {"Pt": 15.6, "Ta": 11.5, "S": 22.0}}, "structure": {"cell": {"a": 19.341, "b": 3.43, "c": 15.545, "beta": 120.3}, "sites": [["Pt", "2a", 0, 0, 0], ["Pt", "4i", 0.165, 0, 0.7024], ["Ta", "4i", 0.2851, 0, 0.4193], ["Ta", "4i", 0.4209, 0, 0.1511], ["S", "4i", 0.0161, 0, 0.265], ["S", "4i", 0.11, 0, 0.5231], ["S", "4i", 0.1163, 0, 0.9852], ["S", "4i", 0.1838, 0, 0.8664], ["S", "4i", 0.2307, 0, 0.2461], ["S", "4i", 0.3135, 0, 0.6008], ["S", "4i", 0.4284, 0, 0.32], ["S", "4i", 0.4577, 0, 0.8781]], "relaxed_in": "r²SCAN+rVV10", "starting_structure": "a guess, made by putting other elements into a known structure and scaling its cell"}, "ground_state": {"method": "r²SCAN+rVV10", "program": "our DFT code", "energy_above_hull_meV_per_atom": 38, "magnetic_order": "none"}, "notes_on_the_results": {"notes": ["The remaining notes are on the crystal's structure and ground state.", "The ground state's bands, in r²SCAN+rVV10, touch or overlap only slightly, and that functional can close a real gap."]}, "run_times": {"this_property": ["Our DFT code, r²SCAN+rVV10 single point with Bader charges (23 atoms, 225 k-points): 51 s on 16 vCPUs (AMD EPYC)."]}}